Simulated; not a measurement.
{"property": "ideal tensile strength", "host": "Ga2O3", "host_structure": "corundum-type", "load": "tension along [2 -1 -1 0]", "series": ["Ideal strengths of corundum-type Ga2O3", "The ideal strength of corundum-type crystals in tension along [2 -1 -1 0]"], "definition": "The crystal is stretched along [2 -1 -1 0], which is z, with its atoms and the other five stresses relaxed. The x axis is along [0 1 -1 0]. The ideal strength is the first peak of the true stress against the engineering strain, along a path that keeps the cell's periodicity and the symmetry that the load leaves. It is an upper bound for a crystal with no defects, and real ones usually fail far below it.", "method": "r²SCAN, PBEsol and RPBE each relaxed the crystal and followed its own path, in VASP 6.6.1 (a patched build), in a cell of 10 atoms with 216 k-points and Gaussian smearing of 0.07 eV. All values are from plane waves to 600 eV and the PAW datasets Ga_h and O_GW_new. Stresses were corrected for the basis's Pulay stress. An optimiser of ours relaxed whatever the load's symmetry leaves free, until what was left should change the stress by about 1% or 0.02 GPa, though a point, even the peak, can be some 6% high where the crystal is about to give way. The highest point was then nudged, within that symmetry, and relaxed again more tightly. A fall of under 2% or 0.03 GPa isn't counted as a peak. The peak is the highest calculated point, so its strain can be off by half a step, and its stress can be about 2% low. HSE06 is a single point at r²SCAN's peak, on 64 k-points. Its stress is the slope of its energy along that path, with r²SCAN's change to the finer mesh added, so it only estimates its own peak. The runs had no spin. r²SCAN's path was tested near its highest stress, and further back if it was unstable there. The test took the phonons by finite displacements (Phonopy), at the 2 wavevectors of a supercell of 20 atoms with 32 k-points, and long waves in every direction from the elastic constants under that stress. It misses instabilities at other wavevectors, and any that has healed by that strain. Wavevectors are in the conventional cell's reciprocal vectors. Gaps are those on the k-mesh. There is no spin–orbit coupling, zero-point motion or temperature.", "known_errors": "On the cases calculated so far, the main method missed its check against published measurements, most of them taken from abstracts or at second hand: the limit in tension should be at least the strength of the best whiskers, nanowires and sheets, and was 2.4 times that at the median of 31 axes. But it was over 10% below in 5, mostly fcc metals along [1 1 0], whose measurements are themselves doubtful. Over all, the order was right in 84% of the pairs whose measurements differ by over 30%. In a sample of cases, a finer k-mesh with less smearing moved most peaks by under 1%, but several metals' by up to 7%. Where a curve pauses, the mesh can also decide whether that pause counts as the first peak, and so change the value severalfold. Single points in a second code, our DFT code, on the same structures gave most peak stresses within 2%, and all over 1 GPa within 6%. Where PBEsol's peak was estimated in the same way as HSE06's, as a test, it missed that functional's own by 1% at the median, but by over 10% in a few cases.", "peak_stress_GPa": {"r2SCAN": 25.5, "PBEsol": 24.3, "RPBE": 17.6, "HSE06": 24.7}, "agreement": "The methods span 7.9 GPa, or 34% of their mean size.", "strain_at_the_peak_percent": {"r2SCAN": 12.1, "PBEsol": 11.9, "RPBE": 10.6}, "how_the_path_ends": {"r2SCAN, PBEsol and RPBE": "The stress passes through a smooth peak."}, "earlier_instability": "In r²SCAN the path becomes unstable at about 10.7% strain and 24.8 GPa, which is 97% of its highest stress, by a long elastic wave that runs along about (-0.6, 0.8, 0) in x, y and z and moves the atoms along (0, 0, 1). Beyond that the crystal would leave this path. It may fail there, or turn into a less symmetric form that carries more, which wasn't followed.", "peak_stress_over_modulus_under_this_load_r2SCAN": 0.085, "unstrained_crystal": {"space_group": "R-3c (167)", "conventional_cell_to_which_the_indices_refer": {"r2SCAN": {"a_ang": 4.994, "c_ang": 13.461, "gamma": 120.0}, "PBEsol": {"a_ang": 5.007, "c_ang": 13.461, "gamma": 120.0}, "RPBE": {"a_ang": 5.102, "c_ang": 13.761, "gamma": 120.0}}, "modulus_under_this_load_from_the_elastic_constants_r2SCAN_GPa": 301, "the_same_from_a_parabola_through_the_path's_first_three_points_r2SCAN_GPa": 299, "structure_r2SCAN": {"cell_ang": [[1.442, 4.487, 2.497], [1.442, 4.487, -2.497], [-2.884, 4.487, 0.0]], "atoms_ang": ["Ga 0.000 4.785 0.000", "Ga 0.000 1.946 0.000", "Ga 0.000 8.676 0.000", "Ga 0.000 11.515 0.000", "O 1.442 7.852 -0.982", "O -1.571 7.852 -0.758", "O 0.130 7.852 1.740", "O -1.442 5.609 0.982", "O 1.571 5.609 0.758", "O -0.130 5.609 -1.740"]}}, "path_r2SCAN": {"columns": ["strain_percent", "stress_GPa", "energy_meV_per_atom", "volume_change_percent", "strain_along_x_percent", "strain_along_y_percent", "the_Ga–O_bond_that_stretches_most_ang", "gap_eV"], "rows": ["0.0 | 0.0 | 0.0 | 0.0 | 0.0 | 0.0 | 2.076 | 3.46", "1.0 | 2.99 | 0.9 | 0.4 | -0.4 | -0.2 | 2.089 | 3.39", "2.5 | 7.44 | 5.5 | 1.0 | -0.9 | -0.5 | 2.109 | 3.28", "5.0 | 14.3 | 21.5 | 2.2 | -1.7 | -1.0 | 2.15 | 3.08", "7.5 | 20.0 | 46.5 | 3.5 | -2.3 | -1.4 | 2.203 | 2.85", "10.0 | 24.4 | 78.7 | 4.9 | -2.8 | -1.9 | 2.269 | 2.59", "11.6 | 25.3 | 102.0 | 5.8 | -3.2 | -2.2 | 2.355 | 2.4", "12.1 | 25.5 | 108.4 | 6.0 | -3.3 | -2.2 | 2.378 | 2.36", "12.5 | 25.3 | 114.6 | 6.3 | -3.3 | -2.3 | 2.408 | 2.31", "13.1 | 24.6 | 123.6 | 6.7 | -3.4 | -2.4 | 2.462 | 2.26", "13.8 | 22.9 | 131.9 | 7.1 | -3.5 | -2.4 | 2.536 | 2.2", "15.0 | 20.2 | 147.2 | 7.9 | -3.7 | -2.6 | 2.66 | 2.13"]}, "tests_of_stability_r2SCAN": {"columns": ["strain_percent", "lowest_phonon", "stiffness_of_the_softest_long_wave_GPa"], "rows": ["7.5 | 2.89 THz at q = (0, 0.5, -0.5) | 32.6", "10.0 | 2.23 THz at q = (0, 0.5, -0.5) | 10.5", "11.6 | 1.77 THz at q = (0, 0.5, -0.5) | -12.6"]}, "path_PBEsol_strain_percent_and_stress_GPa": "0.0 0.0; 1.0 2.78; 2.5 6.9; 5.0 13.3; 7.5 18.8; 10.0 22.9; 11.9 24.3; 12.5 24.2; 13.1 23.8; 13.8 23.0; 15.0 19.4", "path_RPBE_strain_percent_and_stress_GPa": "0.0 0.01; 1.0 2.41; 2.5 5.86; 5.0 11.0; 7.5 15.1; 8.8 16.6; 10.0 17.5; 10.6 17.6; 11.2 17.4; 11.9 16.9; 12.5 15.9", "at_the_highest_stress_r2SCAN": {"space_group": "C2/c (15)", "stresses_xx_yy_zz_yz_xz_xy_GPa_tension_positive": [0.03, -0.01, 25.5, 0.0, 0.0, 0.01], "bonds_in_the_cell_with_their_lengths_unstrained_and_here_ang": ["4 Ga–O: 2.08 to 2.38", "4 Ga–O: 1.93 to 2.07", "4 Ga–O: 2.08 to 2.09", "4 Ga–O: 1.93 to 1.93", "4 Ga–O: 1.93 to 1.88", "4 Ga–O: 2.08 to 2.01"], "structure": {"cell_ang": [[1.343, 4.373, 2.799], [1.343, 4.373, -2.799], [-2.841, 4.423, 0.0]], "atoms_ang": ["Ga -0.098 4.729 -0.071", "Ga 0.021 1.855 -0.071", "Ga -0.057 8.439 0.071", "Ga -0.176 11.313 0.071", "O 1.304 7.665 -0.975", "O -1.618 7.711 -0.806", "O 0.042 7.668 1.992", "O -1.460 5.503 0.975", "O 1.462 5.457 0.806", "O -0.197 5.500 -1.992"]}}, "gaps_there_on_HSE06's_mesh_eV": {"HSE06": 3.44, "r2SCAN": 2.38}, "run_times": ["r²SCAN relaxation of the crystal, in VASP (10 atoms): 427 s on 32 vCPUs (AMD EPYC).", "r²SCAN relaxations along the path, in VASP, 2 runs (10 atoms): 538 to 1,216 s each on 32 vCPUs (AMD EPYC).", "HSE06 single point at the peak, in VASP (10 atoms): 2,664 s on 32 vCPUs (AMD EPYC).", "r²SCAN single point at the peak, in VASP (10 atoms): 44 s on 32 vCPUs (AMD EPYC).", "r²SCAN phonons and stiffness of the unstrained crystal, in VASP (20 atoms): 2,253 s on 32 vCPUs (AMD EPYC).", "r²SCAN phonons and stiffness of the strained crystal, in VASP, 3 runs (20 atoms): 2,813 to 3,290 s each on 32 vCPUs (AMD EPYC, Intel Xeon).", "PBEsol relaxation of the crystal, in VASP (10 atoms): 76 s on 32 vCPUs (AMD EPYC).", "PBEsol relaxations along the path, in VASP (10 atoms): 537 s on 32 vCPUs (Intel Xeon).", "RPBE relaxation of the crystal, in VASP (10 atoms): 84 s on 32 vCPUs (AMD EPYC).", "RPBE relaxations along the path, in VASP (10 atoms): 517 s on 32 vCPUs (Intel Xeon)."]}